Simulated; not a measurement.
{"formula": "YNb6Cl18", "space_group": "R-3", "property": "band gap", "method": {"name": "HSE06, without phonons or spin–orbit coupling", "program": "dft", "known_error": "We have no test on such magnets, and in our tests on 44 magnetic insulators of 3d metals HSE06 missed the measured gap by 0.7 eV on average."}, "notes": ["Whether the gap is direct is judged in the zone of the magnetic cell, which is twice as large as the crystal's primitive cell and folds its bands.", "The remaining notes are on the crystal's structure and ground state.", "r²SCAN+rVV10 can choose the wrong magnetic order, or give one to a crystal that really has none."], "structure": {"cell": {"a": 9.245, "c": 25.33}, "sites": [["Y", "3a", 0, 0, 0], ["Nb", "18f", 0.0403, 0.2009, 0.5476], ["Cl", "18f", 0.0352, 0.2498, 0.9402], ["Cl", "18f", 0.0464, 0.2327, 0.3898], ["Cl", "18f", 0.056, 0.2469, 0.1673]], "relaxed_in": "r²SCAN+rVV10", "starting_structure": "a guess, made by putting other elements into another crystal's structure, and relaxing or resizing it with learned potentials"}, "values": {"band_gap_eV": 0.7, "gap_type": "indirect, but nearly direct", "least_direct_gap_eV": 0.73}, "ground_state": {"method": "r²SCAN+rVV10", "program": "dft", "energy_above_hull_meV_per_atom": 2, "band_gap_eV": 0.29, "magnetic_order": "antiferromagnetic", "kind_of_order_is_decided_in_this_method": false}, "notes_on_the_results": {"notes": ["The remaining notes are on the crystal's structure and ground state.", "The magnetic order is undecided, since the lowest states are too close to rank with confidence. Each spin is spread over several atoms or lies between them. The spin density's absolute value adds up to 1.15 μB per formula unit, and the moments within atomic spheres, without their signs, to 0.62. The state that counts as parallel spins has a net moment of 1.00 μB per formula unit.", "The gap depends on the order: in r²SCAN+rVV10 and on the same k-points, another state, with a net moment of 1.0 μB per formula unit, has a gap that is 0.05 eV narrower."]}, "run_times": {"this_property": ["HSE06 single point with band energies, 2 runs (50 atoms, 4 k-points, bands at 3 k-points, spin-polarised): 88 s to 1.8 min each on 32 vCPUs (Intel Xeon).", "PBEsol+U single point (50 atoms, 4 k-points, spin-polarised): 72 s on 4 vCPUs (Intel Xeon).", "HSE06 single point (50 atoms, 4 k-points, spin-polarised): 7.0 min on 32 vCPUs (Intel Xeon).", "Together these used 5.6 vCPU-hours."]}}